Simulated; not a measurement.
{"property": "migration barrier, by several methods", "host": "Ge", "host_structure": "diamond-cubic", "defect": "interstitial H", "charge": 1, "unpaired_electrons": 0, "definition": "The highest point of the lowest path that was found on which the guest can travel without end in at least one direction, counted from the defect's lowest form (a form is a relaxed local minimum), at a fixed charge and spin. As for diffusion in equilibrium, the path needn't pass through that form, though a guest that starts there has to get out of it first. The guest may take a host atom's site while that atom stays beside it (within 3.3 Å for the lowest form, unless the path has a lower one, and about 4.7 Å on the way, or 0.3 Å more in the larger cell). It leaves out the energy to form the defect, and any trapping at others. That path is r²SCAN's, for travel in all three dimensions. A rough first look in r²SCAN tried the charges +1 and −1. This one was taken as the lowest of those over part of the gap. It needn't be the stable one at a given Fermi level.", "in_every_method": "The structures are r²SCAN's, in fixed supercells on the host's r²SCAN lattice, and the other methods' values are at those. A method shares the doubts of those that it builds on. There is no zero-point, thermal or spin–orbit term, and the two functionals have no added dispersion term. The values are for supercells with no spin polarisation, and a state with opposite moments on two parts of the defect can be lower. A charged cell has a uniform background, and no correction, which would nearly cancel in a barrier.", "check_against_measurements": "The measured barriers were of guests and vacancies, mostly in silicon, all under 2.1 eV, and none of a halogen. RPA+ and CCSD(T) came no nearer than r²SCAN. The search can miss a lower form or path, which no later method would mend, and a measured barrier can include trapping or be along a harder direction.", "methods": [{"method": "r²SCAN", "program": "dft", "how": "Plane-wave PAW DFT, on the host's r²SCAN lattice, with the supercell fixed and all atoms free. Forms were relaxed from many starts and joined by climbing-image elastic bands, in r²SCAN at 420 eV, in 64 sites with 2×2×2 k-points. The search then went on from its low forms and hops in 216 sites with one mean-value k-point. In all it took 36 relaxations and 15 bands in r²SCAN. r²SCAN's barrier is from single points on the deciding structures, at 520 eV with 2×2×2 k-points. Those runs were made earlier, and aren't among the times below.", "known_error": "It missed 20 measured barriers in covalent semiconductors by 0.11 eV on average (at worst 0.75 too low).", "barrier_eV": 0.59}, {"method": "HSE06", "program": "dft", "how": "r²SCAN's value, plus the change from r²SCAN to HSE06 in self-consistent single points, in 64 sites at 520 eV with 2×2×2 k-points.", "known_error": "It missed 20 measured barriers in covalent semiconductors by 0.14 eV on average (at worst 0.76 too low).", "barrier_eV": 0.59}, {"method": "RPA+ on r²SCAN's orbitals", "program": "dft", "how": "r²SCAN's value, plus the change from r²SCAN to exact exchange with random-phase correlation and a local short-range correction, evaluated once on r²SCAN's orbitals. That is for the whole cell of 64 sites at 500 eV, without the cores' correlation, at the one k-point (½, ½, 0).", "known_error": "It missed 19 measured barriers in covalent semiconductors by 0.11 eV on average (at worst 0.78 too low). Another k-point moved its change by up to 0.24 eV in a test with a small gap, and by 0.03 or less in four others.", "barrier_eV": 0.59, "each_run_with_its_scf": ["36.0 minutes on 32 vCPUs, with 26 GiB", "35.3 minutes on 32 vCPUs, with 25 GiB"]}, {"method": "RPA+ on HSE06's orbitals", "program": "dft", "how": "HSE06's value, plus the change from HSE06 to exact exchange with random-phase correlation and a local short-range correction, evaluated once on HSE06's orbitals. That is for the whole cell of 64 sites at 500 eV, without the cores' correlation, at the one k-point (½, ½, 0).", "known_error": "It missed 20 measured barriers in covalent semiconductors by 0.11 eV on average (at worst 0.77 too low). Other k-points moved its change by up to 0.05 eV in five hops in Si and Ge.", "doubts": ["Some of these results are doubtful; see the notes after them."], "barrier_eV": 0.6, "each_run_with_its_scf": ["43.9 minutes on 32 vCPUs, with 33 GiB", "37.8 minutes on 32 vCPUs, with 33 GiB"], "notes_on_the_results": {"doubts": ["The program warned of gap_may_close, as given below."]}}, {"method": "CCSD(T) embedded in RPA+", "program": "dft", "how": "The value in RPA+ on HSE06's orbitals, plus the change when coupled cluster with singles, doubles and perturbative triples replaces it for 50 electrons on and around 1 H and 3 Ge, in the same cell and at the same k-point. It keeps about 8 to 11 virtual natural orbitals for each occupied one, with an MP2 correction for more. The rest of the crystal stays in RPA+.", "known_error": "It missed 20 measured barriers in covalent semiconductors by 0.11 eV on average (at worst 0.73 too low). A larger region or more virtual orbitals moved it by up to 0.03 eV in five simple closed-shell hops.", "doubts": ["Some of these results are doubtful; see the notes after them."], "barrier_eV": 0.59, "each_run_with_its_scf_and_rpa": ["81.5 minutes on 32 vCPUs, with 40 GiB", "86.2 minutes on 32 vCPUs, with 40 GiB"], "notes_on_the_results": {"doubts": ["The program warned of gap_may_close, as given below."]}}], "warnings_in_those_runs": {"gap_may_close": "In an SCF for embedding: The band gap may be spurious or overestimated because this calculation uses exact exchange with too few k-points.", "correlation_precision": "With these settings, the correlated method runs partly below double precision."}, "structures": {"about": "r²SCAN's places in the smaller cell, in Å, of the atoms near the change, at the minimum and then at the saddle, where like atoms are paired by nearness. The saddle needn't lie beside the minimum, so the arrows needn't show a single hop, and an atom's periodic image may be nearer to the guest than the place that is shown. A star marks CCSD(T)'s region.", "unit_cell_ang": [[5.675, 0.0, 0.0], [0.0, 5.675, 0.0], [0.0, 0.0, 5.675]], "supercell_ang": [[0.0, -11.35, 0.0], [-11.35, 0.0, 0.0], [0.0, 0.0, -11.35]], "atoms": ["H* 0.00 0.00 0.00 → 0.71 -0.73 0.70", "Ge* 0.95 0.96 0.95 → 0.71 0.89 0.70", "Ge* -0.95 -0.95 -0.96 → -0.77 -0.74 -0.77", "Ge* 2.19 -0.73 2.19 → 2.19 -0.74 2.18", "Ge 0.70 -2.12 3.55 → 0.70 -2.13 3.56", "Ge -2.19 -2.19 0.73 → -2.14 -2.13 0.71", "Ge 0.74 -2.18 -2.20 → 0.72 -2.13 -2.15", "Ge 3.56 -2.12 0.69 → 3.56 -2.13 0.69", "Ge -0.74 2.20 2.19 → -0.78 2.15 2.20", "Ge 2.19 2.20 -0.75 → 2.20 2.16 -0.79", "Ge -2.19 0.75 -2.20 → -2.15 0.76 -2.16"]}, "run_times": ["r²SCAN single point, in the DFT code, 2 runs (65 atoms): 23 to 24 s each on 16 vCPUs (AMD EPYC).", "HSE06 single point, in the DFT code, 2 runs (65 atoms): 182 to 265 s each on 16 vCPUs (AMD EPYC, Intel Xeon).", "RPA+ single point on r²SCAN's orbitals, in the DFT code, 2 runs (65 atoms): 2,117 to 2,165 s each on 32 vCPUs (AMD EPYC).", "RPA+ single point on HSE06's orbitals, in the DFT code, 2 runs (65 atoms): 2,268 to 2,637 s each on 32 vCPUs (AMD EPYC).", "CCSD(T) within RPA+ single point on HSE06's orbitals, in the DFT code, 2 runs (65 atoms): 4,891 to 5,175 s each on 32 vCPUs (AMD EPYC)."]}